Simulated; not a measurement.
{"solid": "PdO", "about": "A crystal that was calculated as a possible film or rival in conductors' atomic layer deposition. It may be unstable, or no solid at these temperatures. It was relaxed from a database's structure, with no shaking. No other forms were searched, so this needn't be the lowest or the usual one.", "method": "Plane-wave PAW DFT, with no Hubbard U or spin–orbit coupling. rev-vdW-DF2 made the structures, and the other functionals are single points on those. Each energy had a search for lower electronic states, and is extrapolated to no smearing. optB88-vdW is close kin to rev-vdW-DF2, so their agreement shows little, and RPBE has no dispersion, which leaves layered and molecular crystals strained or unbound. Every functional's thermal terms come from rev-vdW-DF2's harmonic phonons (by phonopy), at a fixed volume, with no electronic, magnetic or configurational entropy. Melting, sublimation and other changes of phase are ignored.", "lab_check": "This sort of solid hasn't been checked against measurements here.", "formation_in_eV_an_atom": {"from": "solid Pd and O₂ as an ideal gas at 1 bar", "static_energy": {"rev-vdW-DF2": -0.555, "r²SCAN+rVV10": -0.616, "optB88-vdW": -0.621, "RPBE": -0.32}, "agreement_on_that": "The methods agree on the sign, and range over 0.30 eV an atom, or 57% of their mean.", "enthalpy_at_298_K": {"rev-vdW-DF2": -0.544, "r²SCAN+rVV10": -0.605, "optB88-vdW": -0.61, "RPBE": -0.309}, "free_energy_at_200_°C": {"rev-vdW-DF2": -0.309, "r²SCAN+rVV10": -0.37, "optB88-vdW": -0.375, "RPBE": -0.074}, "free_energy_at_300_°C": {"rev-vdW-DF2": -0.26, "r²SCAN+rVV10": -0.321, "optB88-vdW": -0.326, "RPBE": -0.026}, "free_energy_at_400_°C": {"rev-vdW-DF2": -0.212, "r²SCAN+rVV10": -0.273, "optB88-vdW": -0.278, "RPBE": 0.023}}, "in_rev-vdW-DF2": {"space_group": "P4_2/mmc (131)", "volume_in_Å³_an_atom": 12.65, "shortest_distances_in_Å": {"O–O": 2.697, "O–Pd": 2.04, "Pd–Pd": 3.062}, "structure": {"cell": {"a_Å": 3.062, "b_Å": 3.062, "c_Å": 5.395, "alpha": 90.0, "beta": 90.0, "gamma": 90.0}, "fractional_positions": "Pd 0.5000 0.0000 0.5000; Pd 0.0000 0.5000 0.0000; O 0.0000 0.0000 0.7500; O 0.0000 0.0000 0.2500"}, "phonons": {"atoms_in_the_supercell": 32, "highest_in_cm⁻¹_with_no_LO–TO_splitting": 618, "zero_point_energy_in_eV_an_atom": 0.063, "entropy_at_298_K_in_J/K_a_mole_of_formula_units": 42.7}}, "doubts": ["All four functionals make solid Pd a weak ferromagnet, which the real metal isn't. The energies of formation count from that state."], "run_times": ["rev-vdW-DF2 relaxation of a crystal (4 atoms): 6 s on 16 vCPUs (AMD EPYC).", "rev-vdW-DF2 single point, with a search for lower electronic states (4 atoms): 8 s on 16 vCPUs (Intel Xeon).", "r²SCAN+rVV10 single point, with a search for lower electronic states (4 atoms): 15 s on 16 vCPUs (Intel Xeon).", "optB88-vdW single point, with a search for lower electronic states (4 atoms): 7 s on 16 vCPUs (AMD EPYC).", "RPBE single point, with a search for lower electronic states (4 atoms): 7 s on 16 vCPUs (Intel Xeon).", "rev-vdW-DF2 forces for phonopy's finite displacements, in the DFT code (32 atoms): 18 s on 16 vCPUs (AMD EPYC)."]}